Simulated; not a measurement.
{"series": "Ordered monolayers: R = dodecyl; bare Ir(111); 3.93 molecules per nm²", "what_changes": "the head", "about": "These values are gathered from the members' own records, and the series may have further members that aren't given here. A pair of members is compared in the methods that have both. The methods disagree on it if two put it in opposite orders, each by more than any stated margin, and it's otherwise too close to tell if one is within that margin. Signs are counted likewise. A percentage is null where the mean size is within the margin. Agreement between methods doesn't show that they're right.", "quantities": [{"quantity": "the energy of the equation, per molecule, in eV"}, {"quantity": "the change of work function, in eV", "methods_and_checks": ["Plane-wave PAW DFT in VASP 6.6.1, at 0 K with no vibrations. rev-vdW-DF2 relaxed the structures, and r²SCAN+rVV10, optB88-vdW and BEEF-vdW are single points on those. These calculations missed our marks against measured monolayers, as their changes of work function are off by 69 to 87%, mostly too negative, and their energies are unchecked. A second, harder search of 55 random layers found a packing over 0.1 eV lower for 3 of them, by up to 0.3 eV (16%). It moved their changes of work function, which depend strongly on the packing, by about 0.14 eV (12%) on average, and by up to 1.6 eV."], "members": [{"member": "R–COOH → RCOO* + ½ H₂", "optB88-vdW": -1.92, "BEEF-vdW": -1.83}, {"member": "R–NH₂ → RNH₂*", "optB88-vdW": -3.09, "BEEF-vdW": -3.06}, {"member": "R–OH → RO* + ½ H₂", "optB88-vdW": -1.23}, {"member": "R–PO(OH)₂ → RPO₃* + H₂", "optB88-vdW": -1.64, "BEEF-vdW": -1.49}, {"member": "R–PO(OH)₂ → RPO₃H* + ½ H₂", "optB88-vdW": -2.03, "BEEF-vdW": -1.92}, {"member": "R–SH → RS* + ½ H₂", "optB88-vdW": -1.94, "BEEF-vdW": -1.83}, {"member": "R–SO₃H → RSO₃* + ½ H₂", "optB88-vdW": -0.38, "BEEF-vdW": -0.26}]}]}